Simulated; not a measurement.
{"material": "amorphous As₂₀Ge₁₀Se₅₇.₄S₁₂.₆", "family": "chalcogenide glasses", "design": {"Ge": 10, "As": 20, "Sb": 0, "Si": 0, "Ga": 0, "chalcogens": {"Se": 82, "S": 18}}, "nominal_atomic_percent": {"As": 20, "Ge": 10, "Se": 57.4, "S": 12.6}, "method": "One small cell of this glass, which a learned potential quenched from the melt. r²SCAN-D3 in the DFT code relaxed the atoms without spin, in a cell whose volume the potential had set, and HSE06 was run on the result. A gap lies between a cell's highest filled and lowest empty levels at Γ. The gap without tail states leaves about four orbitals per hundred atoms out of each band. The formation energy is from the elements' crystals, with no correction. The quench is many orders of magnitude faster than any real melt's, and the glass has no hydrogen or pores, so a deposited film may be denser or lighter. This composition may crystallise or unmix when it is really melted. In tests r²SCAN-D3 lowered the potential's resting cells by 20 to 75 meV/atom, so the potential's structures are approximate.", "check_against_measurements": "None of these values has been checked against measurements.", "atoms_in_the_cell": {"As": 16, "Ge": 8, "S": 10, "Se": 46}, "shows_crystalline_order": false, "formation_energy_ev_per_atom": -0.062, "r2scan_gap_ev": 1.491, "r2scan_gap_without_tail_states_ev": 1.809, "hse06_gap_ev": 2.076, "hse06_gap_without_tail_states_ev": 2.408, "relaxation": {"converged": true, "steps": 29, "energy_change_ev": -2.397, "largest_force_left_ev_per_angstrom": 0.051}, "structure_from_the_learned_potential": {"cubic_cell_side_angstrom": 13.524, "positions_angstrom": {"As": [[8.116, 1.107, 4.911], [4.509, 5.371, 1.505], [12.48, 8.41, 12.027], [9.026, 3.961, 3.161], [2.986, 7.952, 4.447], [9.258, 3.571, 10.006], [7.958, 11.261, 6.533], [5.518, 6.403, 10.13], [4.599, 12.122, 7.451], [12.481, 8.802, 3.108], [1.958, 12.444, 3.487], [5.228, 9.964, 2.551], [13.128, 1.684, 10.652], [6.156, 2.961, 0.57], [8.179, 0.595, 10.902], [1.995, 5.861, 3.483]], "Ge": [[10.721, 6.602, 1.039], [2.07, 1.07, 6.232], [9.943, 7.254, 9.786], [1.031, 4.473, 6.202], [2.994, 4.93, 8.874], [3.946, 9.597, 9.316], [10.715, 10.288, 8.218], [13.034, 13.114, 13.388]], "S": [[10.287, 1.44, 5.605], [12.781, 6.832, 0.133], [5.726, 10.12, 0.35], [6.215, 5.158, 0.023], [5.475, 8.635, 10.611], [4.16, 2.495, 13.033], [3.876, 1.78, 7.404], [6.781, 12.733, 7.813], [1.04, 5.628, 8.098], [9.907, 12.129, 7.276]], "Se": [[1.785, 8.603, 9.486], [12.079, 10.357, 4.934], [11.606, 10.23, 1.358], [4.946, 13.38, 1.747], [12.2, 3.134, 12.353], [4.724, 9.725, 7.085], [10.503, 7.456, 3.253], [3.02, 8.997, 2.308], [7.203, 2.796, 11.036], [12.683, 11.028, 9.347], [1.119, 0.189, 11.771], [3.417, 5.686, 11.055], [2.808, 3.869, 0.507], [8.049, 12.291, 4.339], [9.807, 1.318, 9.268], [3.106, 4.406, 5.073], [2.754, 12.609, 1.196], [10.243, 4.261, 1.096], [0.09, 2.335, 6.534], [13.387, 5.798, 4.63], [9.563, 6.306, 7.62], [3.903, 11.904, 9.783], [1.368, 8.856, 11.769], [9.162, 9.489, 9.802], [6.232, 12.273, 0.103], [2.905, 2.555, 9.223], [9.557, 0.828, 12.892], [8.567, 1.677, 2.616], [1.396, 12.378, 6.816], [10.806, 3.413, 4.807], [11.219, 8.733, 6.479], [0.625, 3.782, 11.128], [13.008, 12.975, 8.077], [5.292, 7.118, 4.698], [0.219, 10.991, 0.685], [5.375, 3.549, 2.796], [12.261, 6.963, 10.112], [13.108, 13.147, 3.468], [12.959, 1.147, 1.683], [8.788, 6.207, 11.587], [4.779, 6.062, 7.822], [6.398, 7.853, 2.787], [8.218, 4.412, 8.008], [9.187, 7.869, 13.236], [2.943, 1.013, 4.046], [10.954, 12.575, 12.323]]}}, "structure_relaxed_by_dft": {"cubic_cell_side_angstrom": 13.524, "positions_angstrom": {"As": [[8.412, 1.262, 5.036], [3.982, 4.791, 0.335], [12.401, 8.694, 12.217], [9.045, 4.285, 3.18], [3.369, 7.615, 4.831], [9.402, 3.489, 9.962], [7.866, 11.258, 6.129], [4.997, 6.854, 10.742], [4.697, 12.356, 7.403], [12.59, 8.469, 3.279], [2.02, 12.658, 3.63], [5.732, 9.506, 2.73], [12.968, 1.554, 10.464], [6.054, 2.43, 0.236], [8.73, 0.24, 10.169], [2.747, 5.549, 3.627]], "Ge": [[10.743, 6.55, 0.961], [2.171, 1.137, 6.61], [9.956, 7.442, 9.771], [1.276, 4.424, 6.251], [2.77, 5.196, 9.181], [3.774, 10.041, 9.386], [10.774, 10.453, 8.199], [12.966, 12.923, 13.433]], "S": [[10.673, 1.49, 4.96], [12.808, 6.88, 0.147], [5.543, 9.934, 0.529], [5.886, 4.427, 12.67], [5.19, 9.092, 10.811], [4.293, 1.455, 12.707], [3.913, 2.017, 7.777], [6.94, 12.67, 7.62], [1.015, 5.841, 7.946], [9.941, 11.917, 6.719]], "Se": [[1.536, 9.339, 9.407], [12.074, 10.073, 4.961], [11.742, 10.181, 1.811], [5.063, 13.056, 2.235], [11.55, 2.379, 12.207], [4.537, 9.937, 7.145], [10.392, 7.435, 3.158], [3.339, 9.117, 2.978], [7.429, 2.229, 10.677], [12.181, 11.857, 9.533], [0.953, 0.015, 11.719], [2.648, 6.338, 11.236], [2.676, 2.975, 12.855], [8.021, 12.591, 4.105], [10.125, 1.532, 8.688], [3.55, 4.333, 5.577], [2.817, 13.312, 1.432], [10.361, 4.221, 1.142], [0.227, 2.436, 6.971], [0.398, 5.307, 4.246], [9.889, 6.178, 7.751], [4.161, 12.365, 9.754], [1.019, 9.748, 11.757], [9.01, 9.606, 9.52], [6.264, 12.039, 0.524], [3.112, 2.853, 9.686], [9.464, 0.316, 12.526], [8.181, 2.1, 2.773], [1.45, 12.397, 6.96], [10.501, 3.669, 5.084], [12.216, 8.91, 7.054], [13.237, 3.802, 11.21], [12.783, 12.988, 7.561], [5.736, 6.988, 4.792], [0.321, 10.894, 0.937], [4.908, 3.447, 2.105], [12.291, 7.426, 10.175], [13.21, 13.313, 3.493], [12.878, 1.101, 1.588], [8.561, 6.4, 11.413], [4.736, 6.256, 8.384], [6.354, 7.195, 2.547], [8.097, 4.779, 8.398], [9.105, 7.792, 13.243], [2.996, 1.209, 4.412], [10.854, 11.958, 12.739]]}}, "run_times": ["a learned potential's quench at 0.5 K/ps in LAMMPS, 4 melts to a run, 4 runs (399 to 401 atoms): 5,159 to 6,015 s each on 4 vCPUs (AMD EPYC).", "a learned potential's quench of 6 small cells in LAMMPS (80 atoms): 203 s on 4 vCPUs (AMD EPYC).", "r²SCAN-D3 relaxation, 6 runs (79 to 80 atoms): 315 to 460 s each on 16 vCPUs (AMD EPYC, Intel Xeon).", "r²SCAN-D3 single point, 6 runs (79 to 80 atoms): 9 to 42 s each on 16 vCPUs (AMD EPYC, Intel Xeon).", "HSE06 single point, 6 runs (79 to 80 atoms): 27 to 104 s each on 16 vCPUs (AMD EPYC, Intel Xeon)."]}